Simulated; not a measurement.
{"series": "Diffusion of Hf along interfaces of Ir (fcc)", "what_changes": "the liner or cap", "about": "These values are gathered from the members' own records, and the series may have further members that aren't given here. A pair of members is compared in the methods that have both. The methods disagree on it if two put it in opposite orders, each by more than any stated margin, and it's otherwise too close to tell if one is within that margin. Signs are counted likewise. A percentage is null where the mean size is within the margin. Agreement between methods doesn't show that they're right.", "quantities": [{"quantity": "activation energy in the easiest direction, in eV", "methods_and_checks": ["r²SCAN forms and saddles in the DFT code, from a learned potential's search, with the other methods as single points on those structures, scaled to their own lattices. They're at 0 K, with one defect in a small periodic cell. Each activation energy counts from the lowest state in its own cell, so an interface that binds the mover can have a higher one than the crystal and still carry more. H, B, C, N and O were made to travel only as interstitials. Guests weren't tried inside the liner or cap. This sort missed its lab check, of activation energies along wires' interfaces. Differences between liners or caps were off by 0.39 eV, or 128% of their measured size. Real liners and caps are often amorphous, and ours are crystals."], "members": [{"member": "coincidence interface of Ir(111) with O-terminated α-quartz SiO2(0001)", "note": "For Hf on a site, at the interface: in its lowest form the two sides have sheared by 0.4 Å, which one defect couldn't do to a wide interface, so its energy depends on the cell's coverage. For Hf in place of Ir, with one Ir vacancy, at the interface: in this narrow cell it can travel through its periodic image, by a closed row of displaced atoms or by leaving a part of itself behind, which is no lone defect's route. Such forms, and the hops whose proposed paths do so, were set aside. For Hf in place of Ir, with one Ir vacancy, at the interface: in its lowest form the two sides have sheared by 0.4 Å, which one defect couldn't do to a wide interface, so its energy depends on the cell's coverage. For Hf as an interstitial, or on a site beside an interstitial Ir atom, at the interface: in its lowest form the two sides have sheared by 0.4 Å, which one defect couldn't do to a wide interface, so its energy depends on the cell's coverage. For Hf as an interstitial, or on a site beside an interstitial Ir atom, at the interface: the host can rebuild around it into a structure that is 0.66 eV lower in r²SCAN, at the relaxations' settings. That was set aside, so its forms here are only metastable, and a route through rebuilt ones might have a lower top. For Hf as an interstitial, or on a site beside an interstitial Ir atom, at the interface: it probably lies lower just beyond the searched zone, so it may not stay at the interface. For Hf as an interstitial, or on a site beside an interstitial Ir atom, at the interface: its highest hop along [-101] moves 8 atoms at once, by 12.8 Å in all, in a cell only 9.8 Å wide, so its barrier may depend on that width.", "r²SCAN": 2.73, "PBEsol": 3.22, "RPBE": 3.02}, {"member": "coincidence interface of Ir(111) with Ti-terminated TiN(111)", "note": "For Hf in place of Ir, with one Ir vacancy, at the interface: the host can rebuild around it into a structure that is 0.63 eV lower in r²SCAN, at the relaxations' settings. That was set aside, so its forms here are only metastable, and a route through rebuilt ones might have a lower top.", "r²SCAN": 3.61, "PBEsol": 3.98, "RPBE": 3.38}], "agreement": {"margin": 0.05, "all methods": {"on_each_member's_sign": {"agree": 2, "disagree": 0}, "on_each_pair's_order": {"agree": 1, "disagree": 0}}, "PBEsol against r²SCAN": {"on_each_member's_sign": {"agree": 2, "disagree": 0}, "on_each_pair's_order": {"agree": 1, "disagree": 0}, "mean_difference": 0.43, "mean_absolute_difference_as_percent_of_the_mean_size": 13.6, "mean_absolute_difference_in_changes_between_members_as_percent_of_their_mean_size": 13.6}, "RPBE against r²SCAN": {"on_each_member's_sign": {"agree": 2, "disagree": 0}, "on_each_pair's_order": {"agree": 1, "disagree": 0}, "mean_difference": 0.03, "mean_absolute_difference_as_percent_of_the_mean_size": 8.2, "mean_absolute_difference_in_changes_between_members_as_percent_of_their_mean_size": 59.1}}}, {"quantity": "segregation energy of the lowest state, in eV (negative where it's bound)", "methods_and_checks": ["r²SCAN forms and saddles in the DFT code, from a learned potential's search, with the other methods as single points on those structures, scaled to their own lattices. They're at 0 K, with one defect in a small periodic cell. Each activation energy counts from the lowest state in its own cell, so an interface that binds the mover can have a higher one than the crystal and still carry more. H, B, C, N and O were made to travel only as interstitials. Guests weren't tried inside the liner or cap. This sort missed its lab check, of activation energies along wires' interfaces. Differences between liners or caps were off by 0.39 eV, or 128% of their measured size. Real liners and caps are often amorphous, and ours are crystals."], "members": [{"member": "coincidence interface of Ir(111) with O-terminated α-quartz SiO2(0001)", "note": "For Hf on a site, at the interface: in its lowest form the two sides have sheared by 0.4 Å, which one defect couldn't do to a wide interface, so its energy depends on the cell's coverage. For Hf in place of Ir, with one Ir vacancy, at the interface: in this narrow cell it can travel through its periodic image, by a closed row of displaced atoms or by leaving a part of itself behind, which is no lone defect's route. Such forms, and the hops whose proposed paths do so, were set aside. For Hf in place of Ir, with one Ir vacancy, at the interface: in its lowest form the two sides have sheared by 0.4 Å, which one defect couldn't do to a wide interface, so its energy depends on the cell's coverage. For Hf as an interstitial, or on a site beside an interstitial Ir atom, at the interface: in its lowest form the two sides have sheared by 0.4 Å, which one defect couldn't do to a wide interface, so its energy depends on the cell's coverage. For Hf as an interstitial, or on a site beside an interstitial Ir atom, at the interface: the host can rebuild around it into a structure that is 0.66 eV lower in r²SCAN, at the relaxations' settings. That was set aside, so its forms here are only metastable, and a route through rebuilt ones might have a lower top. For Hf as an interstitial, or on a site beside an interstitial Ir atom, at the interface: it probably lies lower just beyond the searched zone, so it may not stay at the interface. For Hf as an interstitial, or on a site beside an interstitial Ir atom, at the interface: its highest hop along [-101] moves 8 atoms at once, by 12.8 Å in all, in a cell only 9.8 Å wide, so its barrier may depend on that width.", "r²SCAN": -3.44, "PBEsol": -3.22, "RPBE": -3.1}, {"member": "coincidence interface of Ir(111) with Ti-terminated TiN(111)", "note": "For Hf in place of Ir, with one Ir vacancy, at the interface: the host can rebuild around it into a structure that is 0.63 eV lower in r²SCAN, at the relaxations' settings. That was set aside, so its forms here are only metastable, and a route through rebuilt ones might have a lower top.", "r²SCAN": 0.05, "PBEsol": -0.01, "RPBE": 0.02}], "agreement": {"margin": 0.05, "all methods": {"on_each_member's_sign": {"agree": 1, "disagree": 0, "too_close_to_tell": 1}, "on_each_pair's_order": {"agree": 1, "disagree": 0}}, "PBEsol against r²SCAN": {"on_each_member's_sign": {"agree": 1, "disagree": 0, "too_close_to_tell": 1}, "on_each_pair's_order": {"agree": 1, "disagree": 0}, "mean_difference": 0.08, "mean_absolute_difference_as_percent_of_the_mean_size": 8.0, "mean_absolute_difference_in_changes_between_members_as_percent_of_their_mean_size": 8.0}, "RPBE against r²SCAN": {"on_each_member's_sign": {"agree": 1, "disagree": 0, "too_close_to_tell": 1}, "on_each_pair's_order": {"agree": 1, "disagree": 0}, "mean_difference": 0.155, "mean_absolute_difference_as_percent_of_the_mean_size": 10.6, "mean_absolute_difference_in_changes_between_members_as_percent_of_their_mean_size": 10.6}}}, {"quantity": "activation energy in the easiest direction less the perfect crystal's, in eV", "methods_and_checks": ["r²SCAN forms and saddles in the DFT code, from a learned potential's search, with the other methods as single points on those structures, scaled to their own lattices. They're at 0 K, with one defect in a small periodic cell. Each activation energy counts from the lowest state in its own cell, so an interface that binds the mover can have a higher one than the crystal and still carry more. H, B, C, N and O were made to travel only as interstitials. Guests weren't tried inside the liner or cap. This sort missed its lab check, of activation energies along wires' interfaces. Differences between liners or caps were off by 0.39 eV, or 128% of their measured size. Real liners and caps are often amorphous, and ours are crystals."], "members": [{"member": "coincidence interface of Ir(111) with O-terminated α-quartz SiO2(0001)", "note": "For Hf on a site, at the interface: in its lowest form the two sides have sheared by 0.4 Å, which one defect couldn't do to a wide interface, so its energy depends on the cell's coverage. For Hf in place of Ir, with one Ir vacancy, at the interface: in this narrow cell it can travel through its periodic image, by a closed row of displaced atoms or by leaving a part of itself behind, which is no lone defect's route. Such forms, and the hops whose proposed paths do so, were set aside. For Hf in place of Ir, with one Ir vacancy, at the interface: in its lowest form the two sides have sheared by 0.4 Å, which one defect couldn't do to a wide interface, so its energy depends on the cell's coverage. For Hf as an interstitial, or on a site beside an interstitial Ir atom, at the interface: in its lowest form the two sides have sheared by 0.4 Å, which one defect couldn't do to a wide interface, so its energy depends on the cell's coverage. For Hf as an interstitial, or on a site beside an interstitial Ir atom, at the interface: the host can rebuild around it into a structure that is 0.66 eV lower in r²SCAN, at the relaxations' settings. That was set aside, so its forms here are only metastable, and a route through rebuilt ones might have a lower top. For Hf as an interstitial, or on a site beside an interstitial Ir atom, at the interface: it probably lies lower just beyond the searched zone, so it may not stay at the interface. For Hf as an interstitial, or on a site beside an interstitial Ir atom, at the interface: its highest hop along [-101] moves 8 atoms at once, by 12.8 Å in all, in a cell only 9.8 Å wide, so its barrier may depend on that width.", "r²SCAN": -1.46, "PBEsol": -1.31, "RPBE": -0.89}, {"member": "coincidence interface of Ir(111) with Ti-terminated TiN(111)", "note": "For Hf in place of Ir, with one Ir vacancy, at the interface: the host can rebuild around it into a structure that is 0.63 eV lower in r²SCAN, at the relaxations' settings. That was set aside, so its forms here are only metastable, and a route through rebuilt ones might have a lower top.", "r²SCAN": -0.57, "PBEsol": -0.55, "RPBE": -0.53}], "agreement": {"margin": 0.05, "all methods": {"on_each_member's_sign": {"agree": 2, "disagree": 0}, "on_each_pair's_order": {"agree": 1, "disagree": 0}}, "PBEsol against r²SCAN": {"on_each_member's_sign": {"agree": 2, "disagree": 0}, "on_each_pair's_order": {"agree": 1, "disagree": 0}, "mean_difference": 0.085, "mean_absolute_difference_as_percent_of_the_mean_size": 8.4, "mean_absolute_difference_in_changes_between_members_as_percent_of_their_mean_size": 14.6}, "RPBE against r²SCAN": {"on_each_member's_sign": {"agree": 2, "disagree": 0}, "on_each_pair's_order": {"agree": 1, "disagree": 0}, "mean_difference": 0.305, "mean_absolute_difference_as_percent_of_the_mean_size": 30.0, "mean_absolute_difference_in_changes_between_members_as_percent_of_their_mean_size": 59.6}}}, {"quantity": "activation energy of that mover's dilute flux in the easiest direction less the perfect crystal's, in eV (with the segregation energy counted)", "methods_and_checks": ["r²SCAN forms and saddles in the DFT code, from a learned potential's search, with the other methods as single points on those structures, scaled to their own lattices. They're at 0 K, with one defect in a small periodic cell. Each activation energy counts from the lowest state in its own cell, so an interface that binds the mover can have a higher one than the crystal and still carry more. H, B, C, N and O were made to travel only as interstitials. Guests weren't tried inside the liner or cap. This sort missed its lab check, of activation energies along wires' interfaces. Differences between liners or caps were off by 0.39 eV, or 128% of their measured size. Real liners and caps are often amorphous, and ours are crystals."], "members": [{"member": "coincidence interface of Ir(111) with O-terminated α-quartz SiO2(0001)", "note": "For Hf on a site, at the interface: in its lowest form the two sides have sheared by 0.4 Å, which one defect couldn't do to a wide interface, so its energy depends on the cell's coverage. For Hf in place of Ir, with one Ir vacancy, at the interface: in this narrow cell it can travel through its periodic image, by a closed row of displaced atoms or by leaving a part of itself behind, which is no lone defect's route. Such forms, and the hops whose proposed paths do so, were set aside. For Hf in place of Ir, with one Ir vacancy, at the interface: in its lowest form the two sides have sheared by 0.4 Å, which one defect couldn't do to a wide interface, so its energy depends on the cell's coverage. For Hf as an interstitial, or on a site beside an interstitial Ir atom, at the interface: in its lowest form the two sides have sheared by 0.4 Å, which one defect couldn't do to a wide interface, so its energy depends on the cell's coverage. For Hf as an interstitial, or on a site beside an interstitial Ir atom, at the interface: the host can rebuild around it into a structure that is 0.66 eV lower in r²SCAN, at the relaxations' settings. That was set aside, so its forms here are only metastable, and a route through rebuilt ones might have a lower top. For Hf as an interstitial, or on a site beside an interstitial Ir atom, at the interface: it probably lies lower just beyond the searched zone, so it may not stay at the interface. For Hf as an interstitial, or on a site beside an interstitial Ir atom, at the interface: its highest hop along [-101] moves 8 atoms at once, by 12.8 Å in all, in a cell only 9.8 Å wide, so its barrier may depend on that width.", "r²SCAN": -4.9, "PBEsol": -4.52, "RPBE": -3.99}, {"member": "coincidence interface of Ir(111) with Ti-terminated TiN(111)", "note": "For Hf in place of Ir, with one Ir vacancy, at the interface: the host can rebuild around it into a structure that is 0.63 eV lower in r²SCAN, at the relaxations' settings. That was set aside, so its forms here are only metastable, and a route through rebuilt ones might have a lower top.", "r²SCAN": -0.52, "PBEsol": -0.55, "RPBE": -0.51}], "agreement": {"margin": 0.05, "all methods": {"on_each_member's_sign": {"agree": 2, "disagree": 0}, "on_each_pair's_order": {"agree": 1, "disagree": 0}}, "PBEsol against r²SCAN": {"on_each_member's_sign": {"agree": 2, "disagree": 0}, "on_each_pair's_order": {"agree": 1, "disagree": 0}, "mean_difference": 0.175, "mean_absolute_difference_as_percent_of_the_mean_size": 7.6, "mean_absolute_difference_in_changes_between_members_as_percent_of_their_mean_size": 9.4}, "RPBE against r²SCAN": {"on_each_member's_sign": {"agree": 2, "disagree": 0}, "on_each_pair's_order": {"agree": 1, "disagree": 0}, "mean_difference": 0.46, "mean_absolute_difference_as_percent_of_the_mean_size": 17.0, "mean_absolute_difference_in_changes_between_members_as_percent_of_their_mean_size": 20.5}}}]}